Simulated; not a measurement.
{"series": "Adsorption of the methylaluminium chlorides on aminated monoclinic HfO₂(001), with 3.8 bridging NH₂ and 3.8 bridging OH per nm², beyond DFT", "what_changes": "the number of Cl", "about": "These values are gathered from the members' own records, and the series may have further members that aren't given here. A pair of members is compared in the methods that have both. The methods disagree on it if two put it in opposite orders, each by more than any stated margin, and it's otherwise too close to tell if one is within that margin. Signs are counted likewise. A percentage is null where the mean size is within the margin. Agreement between methods doesn't show that they're right.", "quantities": [{"quantity": "adsorption energy, in eV", "methods_and_checks": ["Plane-wave PAW DFT, with one adsorbate in a periodic slab's cell. A learned potential proposed the poses, r²SCAN+rVV10 relaxed the best, and the other functionals took its lowest structure, which they relaxed again on metals and left as it was elsewhere, so another form may be lower in them. Each value is for the lowest structure found in which the adsorbate stays whole, counted from the clean slab and the free adsorbate, and is negative for binding. A member that reacted in every start, or in effect in its lowest structure, is missing. Reactions weren't searched for and no barrier was calculated, so a member with no remark on a lower product may be only metastable too. Members can also differ in their cell, as each one's coverage shows, and unlike surfaces in their slab's thickness and in how fully they're ended. The methods beyond DFT are single points on r²SCAN+rVV10's structures. The RPA takes the whole slab and PBEsol's orbitals, and rSE adds renormalised single excitations. A CCSD(T)-corrected value is RPA+rSE's on the slab, or failing that r²SCAN+rVV10's, plus CCSD(T)'s difference from it on a capped cluster."], "members": [{"member": "AlMe3", "note": "0.9 per nm²; Al bonded to the surface's O at 1.89 Å; counted from a metastable form of the clean slab; counted from the monomer, though its vapour can be largely dimers; in r²SCAN+rVV10 its class is unchecked against measurements; in RPA+rSE its class is unchecked against measurements", "RPA+rSE": -1.54, "RPA": -1.32, "r²SCAN+rVV10": -1.62, "rev-vdW-DF2": -1.3, "RPBE-D3": -1.33, "HSE06-D3": -1.73, "ωB97M-V": -1.66}, {"member": "AlMe2Cl", "note": "0.9 per nm²; Al bonded to the surface's O at 1.84 Å, hydrogen-bonded; counted from a metastable form of the clean slab; counted from the monomer, though its vapour can be largely dimers; in r²SCAN+rVV10 its class is unchecked against measurements; in RPA+rSE its class is unchecked against measurements", "RPA+rSE": -2.05, "RPA": -1.84, "r²SCAN+rVV10": -2.1, "rev-vdW-DF2": -1.75, "RPBE-D3": -1.69, "HSE06-D3": -2.25, "ωB97M-V": -2.17}, {"member": "AlCl3", "note": "0.9 per nm²; Al bonded to the surface's O at 1.79 Å, hydrogen-bonded; counted from a metastable form of the clean slab; counted from the monomer, though its vapour can be largely dimers; in r²SCAN+rVV10 its class is unchecked against measurements; in RPA+rSE its class is unchecked against measurements", "RPA+rSE": -2.49, "RPA": -2.31, "r²SCAN+rVV10": -2.59, "rev-vdW-DF2": -2.23, "RPBE-D3": -2.18, "HSE06-D3": -2.8, "ωB97M-V": -2.66}], "agreement": {"margin": 0.05, "all methods": {"on_each_member's_sign": {"agree": 3, "disagree": 0}, "on_each_pair's_order": {"agree": 3, "disagree": 0}}, "RPA against RPA+rSE": {"on_each_member's_sign": {"agree": 3, "disagree": 0}, "on_each_pair's_order": {"agree": 3, "disagree": 0}, "mean_difference": 0.203, "mean_absolute_difference_as_percent_of_the_mean_size": 10.0, "mean_absolute_difference_in_changes_between_members_as_percent_of_their_mean_size": 4.2}, "r²SCAN+rVV10 against RPA+rSE": {"on_each_member's_sign": {"agree": 3, "disagree": 0}, "on_each_pair's_order": {"agree": 3, "disagree": 0}, "mean_difference": -0.0767, "mean_absolute_difference_as_percent_of_the_mean_size": 3.8, "mean_absolute_difference_in_changes_between_members_as_percent_of_their_mean_size": 5.3}, "rev-vdW-DF2 against RPA+rSE": {"on_each_member's_sign": {"agree": 3, "disagree": 0}, "on_each_pair's_order": {"agree": 3, "disagree": 0}, "mean_difference": 0.267, "mean_absolute_difference_as_percent_of_the_mean_size": 13.2, "mean_absolute_difference_in_changes_between_members_as_percent_of_their_mean_size": 6.3}, "RPBE-D3 against RPA+rSE": {"on_each_member's_sign": {"agree": 3, "disagree": 0}, "on_each_pair's_order": {"agree": 3, "disagree": 0}, "mean_difference": 0.293, "mean_absolute_difference_as_percent_of_the_mean_size": 14.5, "mean_absolute_difference_in_changes_between_members_as_percent_of_their_mean_size": 15.8}, "HSE06-D3 against RPA+rSE": {"on_each_member's_sign": {"agree": 3, "disagree": 0}, "on_each_pair's_order": {"agree": 3, "disagree": 0}, "mean_difference": -0.233, "mean_absolute_difference_as_percent_of_the_mean_size": 11.5, "mean_absolute_difference_in_changes_between_members_as_percent_of_their_mean_size": 12.6}, "ωB97M-V against RPA+rSE": {"on_each_member's_sign": {"agree": 3, "disagree": 0}, "on_each_pair's_order": {"agree": 3, "disagree": 0}, "mean_difference": -0.137, "mean_absolute_difference_as_percent_of_the_mean_size": 6.7, "mean_absolute_difference_in_changes_between_members_as_percent_of_their_mean_size": 5.3}}}]}